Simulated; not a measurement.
{"material": "P4/nmm ThOTe(001) on I4₁/amd TbPO₄(110)", "family": "junctions of semiconductors and insulators", "design": {"substrate": "TbPO4", "film": "ThOTe", "fit": 1}, "method": "One abrupt interface between two stoichiometric slabs in vacuum, at 0 K, with the film strained to the substrate. Indices are on the axes of each space group's standard setting. Each crystal was relaxed beforehand in r²SCAN+rVV10 in VASP. The learned potential PET-MAD ranked its faces and endings, and with D3 chose the arrangement, and but for magnetic metals and some other magnets set the film's thinning and inner displacements and each slab's far face, which DFT holds as they are. r²SCAN+rVV10 in our DFT code (PAW, 480 eV, dipole correction) relaxed up to 6 Å on each side of the interface, and the same atoms of each slab alone, for up to three pairs of endings. The values are those of the pair with the highest work of separation less the cost of its two cuts, which is the potential's less what the bare slabs gain in DFT. Band edges are those of the unstrained bulk crystals in HSE06, plus any spin–orbit shift from r²SCAN in VASP, lined up by the atoms' potentials in each slab's middle, and followed to the interface along any field there.", "check_against_measurements": {"summary": "The valence offsets were compared with published measurements on 103 pairs, whatever face was measured, and the conduction offsets on 40, many of them derived from measured gaps. They were 0.91 and 0.93 eV off (root mean square). Half of the valence offsets were within 0.38 eV, but 19 missed by over 1 eV, and the worst by 3.9 eV. Sorted afterwards, those with a face that is said to be made neutral by a partly filled plane, or with a warning of a field, did no better than predicting no change, and those with a gap of over 6 eV were about 1.2 eV off. The work and the dipole are unchecked. About a fifth of the library was added after this comparison: most of its magnets, ordered alloys and semimetals, every crystal of over 24 atoms, and those with Pr, Nd or a noble gas.", "properties": {"valence offset": {"bar": "missed, with a mean error in a change of 0.92 eV, against a bar of 0.35 and 1.76 for predicting no change", "least_change_taken_as_resolved": "0.95 eV"}, "conduction offset": {"bar": "missed, with a mean error in a change of 0.70 eV, against a bar of 0.35 and 1.42 for predicting no change", "least_change_taken_as_resolved": "0.95 eV"}}}, "known_limit": "Where our DFT code holds a lanthanide's 4f shell in the core, it uses pslibrary's PAW files with an added f projector. That projector was set by agreement with VASP, so a repeat in VASP isn't wholly independent.", "warnings": ["The 4f electrons of Tb are held in the core, as for a trivalent atom, by pslibrary's PAW files with an added f projector that was set by agreement with VASP.", "Nothing tests how far the two crystals would react in time, or whether this interface could be grown. Other faces, endings or oxygen contents can give very different values."], "substrate": {"formula": "TbPO4", "space_group": "I4_1/amd", "lattice_lengths_A": [6.882, 6.882, 6.04], "face": "(110)", "cells_in_the_ending": 1, "outer_planes_before_relaxing": "O₂, TbP at 0.9 Å, O₂ at 1.7 Å, O₂ at 2.4 Å", "on_the_relaxed_bare_face": "each element's outermost atom lies at a depth of 0.0 Å for O, 0.8 Å for P and 1.0 Å for Tb", "hse06_gap_eV": 7.91, "r2scan_rvv10_gap_without_spin_orbit_coupling_eV": 6.7, "spin_orbit_coupling_included": true, "bare_ionisation_energy_eV": 8.93, "bare_electron_affinity_eV": 1.02}, "film": {"formula": "ThOTe", "space_group": "P4/nmm", "lattice_lengths_A": [4.131, 4.131, 7.666], "face": "(001)", "cells_in_the_ending": 1, "outer_planes_before_relaxing": "Te, Th at 1.5 Å, O₂ at 2.8 Å", "on_the_relaxed_bare_face": "each element's outermost atom lies at a depth of 0.0 Å for Te, 1.6 Å for Th and 2.8 Å for O", "note": "The lattice lengths are the unstrained crystal's, and the bare levels the strained film's.", "hse06_gap_eV": 0.54, "r2scan_rvv10_gap_without_spin_orbit_coupling_eV": 0.61, "spin_orbit_coupling_included": true, "bare_ionisation_energy_eV": 5.48, "bare_electron_affinity_eV": 4.94}, "fit": "5 cells of ThOTe(001) on 3 of TbPO₄(110), with [110] along [001], in 88.2 Å² and 234 atoms; the film is strained by +3.4% and +0.0% in the plane and −2.4% along its normal", "values": {"valence_offset_eV": 3.07, "conduction_offset_eV": -4.3, "work_of_separation_J_per_m2": 0.26, "shortest_distance_across_A": 3.12, "interface_dipole_eV": -0.38, "alignment": "straddling (type I), with the lower conduction edge in ThOTe and the higher valence edge in ThOTe"}, "standard_errors": {}, "definitions": {"valence_offset_eV": "The film's valence edge less the substrate's.", "conduction_offset_eV": "The film's conduction edge less the substrate's.", "work_of_separation_J_per_m2": "The energy to part the interface into two relaxed slabs, with the film still strained.", "shortest_distance_across_A": "The shortest distance between an atom of the substrate and one of the film.", "interface_dipole_eV": "How far joining raises the film's levels against the substrate's, from where a common vacuum level puts them."}, "search": ["the learned potential PET-MAD, with D3's dispersion, relaxed 32 placings, and has a work of separation of 0.29 J/m² for this one", "TbPO₄ ends, before relaxing and in one cell of its face, in O₂, TbP at 0.9 Å, O₂ at 1.7 Å, O₂ at 2.4 Å", "ThOTe ends, before relaxing and in one cell of its face, in Te, Th at 1.5 Å, O₂ at 2.8 Å", "the potential has no spin, and was given Y in place of Tb"], "other_endings": [], "bonding": "shortest distance across 3.12 Å (Te–O, the film's atom first); contacts within 1.17 times their covalent radii and 0.7 Å of both atoms' shortest: Te–Tb 2.3 per nm² at 3.49–3.50 Å", "structure": {"cell_A": [[3.185, 5.132, 0.0], [-13.997, 5.132, 0.0], [0.0, 0.0, 56.0]], "symbols": "O O Tb P O O O O Tb P O O O O Tb P O O O O Tb P O O O O Tb P O O O O Tb P O O O O Tb P O O O O Tb P O O O O Tb P O O O O Tb P O O O O Tb P O O O O Tb P O O O O Tb P O O O O Tb P O O O O Tb P O O O O Tb P O O O O Tb P O O O O Tb P O O O O Tb P O O O O Tb P O O O O Tb P O O O O Tb P O O O O Tb P O O O O Tb P O O Te Th O O Th Te Te Th O O Th Te Te Th O O Th Te Te Th O O Th Te Te Th O O Th Te Te Th O O Th Te Te Th O O Th Te Te Th O O Th Te Te Th O O Th Te Te Th O O Th Te Te Th O O Th Te Te Th O O Th Te Te Th O O Th Te Te Th O O Th Te Te Th O O Th Te", "substrate_atoms": 144, "positions_from_the_learned_potential_A": [[-3.76, 6.39, 7.2], [-9.59, 9.0, 7.19], [-5.41, 5.13, 8.2], [-9.54, 7.7, 8.0], [-5.09, 7.42, 8.89], [-8.27, 7.98, 8.9], [-7.03, 5.48, 9.7], [-9.52, 4.79, 9.7], [-6.68, 7.7, 10.52], [-8.27, 5.13, 10.54], [-8.48, 6.4, 11.39], [-8.06, 3.87, 11.39], [-7.74, 9.0, 12.1], [-5.62, 6.4, 12.1], [-9.54, 7.7, 12.96], [-5.41, 5.13, 12.96], [-12.36, 4.77, 13.81], [-4.18, 5.49, 13.81], [-5.45, 8.06, 14.54], [-7.9, 7.34, 14.54], [-8.27, 5.13, 15.39], [-6.68, 7.7, 15.39], [-10.08, 3.83, 16.24], [-6.46, 6.44, 16.24], [-3.59, 6.44, 16.97], [-9.76, 8.96, 16.97], [-5.41, 5.13, 17.82], [-9.54, 7.7, 17.82], [-5.04, 7.34, 18.67], [-8.31, 8.06, 18.67], [-7.04, 5.49, 19.4], [-9.5, 4.77, 19.4], [-6.68, 7.7, 20.26], [-8.27, 5.13, 20.26], [-8.48, 6.39, 21.12], [-8.06, 3.86, 21.11], [-7.73, 9.0, 21.85], [-5.64, 6.4, 21.84], [-9.54, 7.7, 22.7], [-5.44, 5.13, 22.68], [-12.36, 4.78, 23.54], [-4.2, 5.49, 23.52], [-5.45, 8.0, 24.31], [-7.98, 7.35, 24.33], [-8.33, 5.09, 25.08], [-6.69, 7.61, 25.19], [-9.98, 3.71, 26.1], [-6.55, 6.27, 25.91], [-9.48, 6.39, 7.2], [-1.32, 3.86, 7.19], [-11.14, 5.13, 8.2], [-1.27, 2.56, 8.0], [-10.82, 7.42, 8.89], [-0.0, 2.85, 8.9], [-12.76, 5.48, 9.7], [1.94, 4.79, 9.7], [1.59, 2.57, 10.52], [-0.0, 0.0, 10.54], [-0.21, 1.27, 11.39], [-10.6, 9.0, 11.39], [0.53, 3.87, 12.1], [-11.34, 6.4, 12.1], [-1.27, 2.57, 12.96], [-11.13, 5.13, 12.96], [-0.91, 4.77, 13.81], [-9.91, 5.49, 13.81], [-11.18, 8.06, 14.54], [0.36, 2.2, 14.54], [-0.0, 0.0, 15.39], [1.59, 2.57, 15.39], [1.37, 3.83, 16.24], [-12.18, 6.44, 16.24], [-9.32, 6.44, 16.97], [-1.49, 3.83, 16.97], [-11.13, 5.13, 17.82], [-1.27, 2.57, 17.82], [-10.77, 7.34, 18.67], [-0.04, 2.93, 18.67], [-12.77, 5.49, 19.4], [1.96, 4.77, 19.4], [1.59, 2.57, 20.26], [0.0, 0.0, 20.26], [-0.21, 1.27, 21.11], [-10.6, 9.01, 21.12], [0.55, 3.87, 21.84], [-11.34, 6.4, 21.84], [-1.25, 2.56, 22.68], [-11.13, 5.13, 22.69], [-0.9, 4.78, 23.52], [-9.9, 5.48, 23.55], [-11.1, 8.06, 24.3], [0.36, 2.27, 24.31], [-13.93, 5.18, 25.07], [1.62, 2.66, 25.18], [1.49, 3.99, 25.91], [-12.26, 6.55, 26.06], [-1.21, 1.26, 7.2], [-7.04, 3.86, 7.19], [0.32, 5.13, 8.2], [-3.81, 7.7, 8.0], [-2.55, 2.29, 8.89], [-5.73, 2.85, 8.9], [-1.3, 5.48, 9.7], [-3.79, 4.79, 9.7], [-4.13, 2.57, 10.52], [-2.54, 5.13, 10.54], [-2.75, 6.4, 11.39], [-2.34, 3.87, 11.39], [-5.2, 3.87, 12.1], [-3.07, 1.26, 12.1], [-7.0, 2.57, 12.96], [0.32, 5.13, 12.96], [-6.63, 4.77, 13.81], [1.55, 5.49, 13.81], [-2.91, 2.93, 14.54], [-5.36, 2.2, 14.54], [-2.54, 5.13, 15.39], [-4.13, 2.57, 15.39], [-4.35, 3.83, 16.24], [-0.73, 6.44, 16.24], [-1.05, 1.3, 16.97], [-7.22, 3.83, 16.97], [0.32, 5.13, 17.82], [-7.0, 2.57, 17.82], [-2.5, 2.2, 18.67], [-5.77, 2.93, 18.67], [-1.31, 5.49, 19.4], [-3.77, 4.77, 19.4], [-4.13, 2.57, 20.26], [-2.54, 5.13, 20.26], [-2.76, 6.39, 21.12], [-2.33, 3.87, 21.12], [-5.21, 3.87, 21.82], [-3.06, 1.26, 21.83], [-3.84, 7.7, 22.67], [0.35, 5.14, 22.68], [-6.69, 4.76, 23.51], [1.6, 5.5, 23.52], [-2.86, 2.86, 24.28], [-5.42, 2.26, 24.26], [-2.55, 5.13, 24.98], [-4.15, 2.56, 25.14], [-4.24, 3.87, 25.94], [-0.88, 6.4, 25.96], [-7.46, 8.26, 48.81], [-4.98, 6.72, 47.28], [-7.01, 6.21, 46.08], [-8.6, 3.64, 46.08], [-7.46, 8.26, 44.85], [-4.97, 6.72, 43.42], [-7.46, 8.26, 41.35], [-4.97, 6.72, 39.89], [-7.01, 6.21, 38.64], [-8.6, 3.64, 38.64], [-7.46, 8.26, 37.39], [-4.97, 6.72, 35.93], [-7.46, 8.26, 33.87], [-4.99, 6.75, 32.44], [-7.03, 6.25, 31.15], [-8.63, 3.69, 31.16], [-7.44, 8.27, 29.89], [-4.86, 6.73, 28.49], [-1.61, 1.07, 48.81], [-9.94, 9.8, 47.28], [2.03, 4.16, 46.08], [0.43, 1.58, 46.08], [-1.61, 1.07, 44.85], [-9.94, 9.8, 43.42], [-1.61, 1.08, 41.35], [-9.94, 9.8, 39.89], [2.03, 4.16, 38.64], [0.43, 1.59, 38.64], [-1.61, 1.08, 37.39], [-9.94, 9.8, 35.93], [-1.61, 1.08, 33.87], [-9.93, 9.77, 32.4], [2.04, 4.1, 31.16], [0.45, 1.54, 31.16], [-1.63, 1.06, 30.03], [-10.01, 9.74, 28.36], [-11.53, 7.23, 48.81], [-9.05, 5.69, 47.28], [-11.08, 5.18, 46.08], [-9.49, 7.74, 46.08], [-11.53, 7.23, 44.85], [-9.05, 5.7, 43.42], [-11.53, 7.24, 41.35], [-9.05, 5.7, 39.89], [-11.08, 5.18, 38.64], [-9.49, 7.75, 38.64], [-11.53, 7.23, 37.39], [-9.05, 5.7, 35.93], [-11.53, 7.24, 33.87], [-9.06, 5.72, 32.39], [-11.09, 5.17, 31.1], [-9.49, 7.74, 31.12], [-11.56, 7.23, 29.9], [-8.99, 5.75, 28.35], [-6.57, 4.15, 48.81], [-4.09, 2.61, 47.28], [-2.94, 7.23, 46.08], [-4.53, 4.66, 46.08], [-6.57, 4.15, 44.85], [-4.09, 2.62, 43.42], [-6.57, 4.16, 41.35], [-4.09, 2.62, 39.89], [-2.94, 7.24, 38.64], [-4.53, 4.67, 38.64], [-6.57, 4.16, 37.39], [-4.09, 2.62, 35.93], [-6.57, 4.16, 33.87], [-4.09, 2.62, 32.44], [-2.97, 7.26, 31.28], [-4.55, 4.72, 31.27], [-6.55, 4.17, 30.03], [-4.08, 2.62, 28.75], [-2.5, 5.18, 48.81], [-0.02, 3.64, 47.28], [-2.05, 3.13, 46.08], [-0.46, 5.69, 46.08], [-2.5, 5.18, 44.85], [-0.01, 3.64, 43.42], [-2.49, 5.18, 41.35], [-0.01, 3.64, 39.89], [-2.05, 3.13, 38.64], [-0.46, 5.69, 38.64], [-2.49, 5.18, 37.39], [-0.01, 3.64, 35.93], [-2.49, 5.18, 33.87], [-0.0, 3.61, 32.44], [-2.03, 3.1, 31.28], [-0.43, 5.65, 31.27], [-2.5, 5.18, 30.11], [-0.13, 3.63, 28.51]], "relaxed_positions_A": [[-3.76, 6.39, 7.2], [-9.59, 9.0, 7.19], [-5.41, 5.13, 8.2], [-9.54, 7.7, 8.0], [-5.09, 7.42, 8.89], [-8.27, 7.98, 8.9], [-7.03, 5.48, 9.7], [-9.52, 4.79, 9.7], [-6.68, 7.7, 10.52], [-8.27, 5.13, 10.54], [-8.48, 6.4, 11.39], [-8.06, 3.87, 11.39], [-7.74, 9.0, 12.1], [-5.62, 6.4, 12.1], [-9.54, 7.7, 12.96], [-5.41, 5.13, 12.96], [-12.36, 4.77, 13.81], [-4.18, 5.49, 13.81], [-5.45, 8.06, 14.54], [-7.9, 7.34, 14.54], [-8.27, 5.13, 15.39], [-6.68, 7.7, 15.39], [-10.08, 3.83, 16.24], [-6.46, 6.44, 16.24], [-3.59, 6.44, 16.97], [-9.76, 8.96, 16.97], [-5.41, 5.13, 17.82], [-9.54, 7.7, 17.82], [-5.04, 7.34, 18.67], [-8.31, 8.06, 18.67], [-7.04, 5.49, 19.4], [-9.5, 4.77, 19.4], [-6.68, 7.7, 20.26], [-8.27, 5.13, 20.26], [-8.49, 6.39, 21.11], [-8.06, 3.87, 21.1], [-7.73, 9.0, 21.85], [-5.65, 6.4, 21.84], [-9.54, 7.7, 22.71], [-5.44, 5.13, 22.69], [-12.36, 4.78, 23.55], [-4.19, 5.49, 23.52], [-5.44, 8.0, 24.32], [-7.98, 7.36, 24.34], [-8.33, 5.09, 25.12], [-6.7, 7.63, 25.2], [-9.99, 3.74, 26.08], [-6.56, 6.3, 25.94], [-9.48, 6.39, 7.2], [-1.32, 3.86, 7.19], [-11.14, 5.13, 8.2], [-1.27, 2.56, 8.0], [-10.82, 7.42, 8.89], [-0.0, 2.85, 8.9], [-12.76, 5.48, 9.7], [1.94, 4.79, 9.7], [1.59, 2.57, 10.52], [-0.0, 0.0, 10.54], [-0.21, 1.27, 11.39], [-10.6, 9.0, 11.39], [0.53, 3.87, 12.1], [-11.34, 6.4, 12.1], [-1.27, 2.57, 12.96], [-11.13, 5.13, 12.96], [-0.91, 4.77, 13.81], [-9.91, 5.49, 13.81], [-11.18, 8.06, 14.54], [0.36, 2.2, 14.54], [0.0, 0.0, 15.39], [1.59, 2.57, 15.39], [1.37, 3.83, 16.24], [-12.18, 6.44, 16.24], [-9.32, 6.44, 16.97], [-1.49, 3.83, 16.97], [-11.13, 5.13, 17.82], [-1.27, 2.57, 17.82], [-10.77, 7.34, 18.67], [-0.04, 2.93, 18.67], [-12.77, 5.49, 19.4], [1.96, 4.77, 19.4], [1.59, 2.57, 20.26], [0.0, 0.0, 20.26], [-0.21, 1.27, 21.1], [-10.59, 9.0, 21.11], [0.56, 3.87, 21.84], [-11.35, 6.4, 21.84], [-1.25, 2.57, 22.69], [-11.13, 5.13, 22.69], [-0.9, 4.78, 23.53], [-9.9, 5.48, 23.55], [-11.1, 8.05, 24.32], [0.36, 2.28, 24.32], [-13.93, 5.17, 25.11], [1.62, 2.64, 25.19], [1.5, 3.97, 25.94], [-12.25, 6.52, 26.06], [-1.21, 1.26, 7.2], [-7.04, 3.86, 7.19], [0.32, 5.13, 8.2], [-3.81, 7.7, 8.0], [-2.55, 2.29, 8.89], [-5.73, 2.85, 8.9], [-1.3, 5.48, 9.7], [-3.79, 4.79, 9.7], [-4.13, 2.57, 10.52], [-2.54, 5.13, 10.54], [-2.75, 6.4, 11.39], [-2.34, 3.87, 11.39], [-5.2, 3.87, 12.1], [-3.07, 1.26, 12.1], [-7.0, 2.57, 12.96], [0.32, 5.13, 12.96], [-6.63, 4.77, 13.81], [1.55, 5.49, 13.81], [-2.91, 2.93, 14.54], [-5.36, 2.2, 14.54], [-2.54, 5.13, 15.39], [-4.13, 2.57, 15.39], [-4.35, 3.83, 16.24], [-0.73, 6.44, 16.24], [-1.05, 1.3, 16.97], [-7.22, 3.83, 16.97], [0.32, 5.13, 17.82], [-7.0, 2.57, 17.82], [-2.5, 2.2, 18.67], [-5.77, 2.93, 18.67], [-1.31, 5.49, 19.4], [-3.77, 4.77, 19.4], [-4.13, 2.57, 20.26], [-2.54, 5.13, 20.26], [-2.76, 6.39, 21.11], [-2.32, 3.87, 21.11], [-5.21, 3.87, 21.83], [-3.06, 1.26, 21.83], [-3.84, 7.7, 22.69], [0.35, 5.14, 22.69], [-6.68, 4.77, 23.53], [1.59, 5.5, 23.53], [-2.86, 2.86, 24.29], [-5.41, 2.26, 24.27], [-2.55, 5.13, 25.01], [-4.14, 2.57, 25.15], [-4.24, 3.87, 25.94], [-0.87, 6.4, 25.96], [-7.47, 8.25, 48.98], [-4.99, 6.71, 47.46], [-7.02, 6.2, 46.26], [-8.61, 3.63, 46.26], [-7.47, 8.25, 45.02], [-4.98, 6.71, 43.59], [-7.46, 8.25, 41.52], [-4.98, 6.71, 40.07], [-7.02, 6.2, 38.81], [-8.61, 3.63, 38.82], [-7.46, 8.25, 37.56], [-4.98, 6.71, 36.11], [-7.46, 8.25, 34.04], [-4.98, 6.73, 32.61], [-7.03, 6.24, 31.31], [-8.62, 3.67, 31.31], [-7.44, 8.25, 30.05], [-4.86, 6.73, 28.57], [-1.61, 1.06, 48.98], [-9.95, 9.79, 47.46], [2.02, 4.15, 46.26], [0.43, 1.57, 46.26], [-1.62, 1.06, 45.02], [-9.94, 9.79, 43.59], [-1.61, 1.07, 41.52], [-9.94, 9.79, 40.07], [2.02, 4.15, 38.81], [0.43, 1.58, 38.82], [-1.61, 1.07, 37.56], [-9.94, 9.79, 36.11], [-1.61, 1.07, 34.04], [-9.94, 9.77, 32.57], [2.03, 4.11, 31.32], [0.44, 1.54, 31.32], [-1.63, 1.06, 30.15], [-10.01, 9.74, 28.49], [-11.54, 7.22, 48.98], [-9.06, 5.68, 47.46], [-11.09, 5.17, 46.26], [-9.5, 7.73, 46.26], [-11.54, 7.22, 45.02], [-9.05, 5.69, 43.59], [-11.54, 7.23, 41.52], [-9.05, 5.69, 40.07], [-11.09, 5.17, 38.81], [-9.5, 7.74, 38.82], [-11.54, 7.22, 37.56], [-9.05, 5.69, 36.11], [-11.54, 7.23, 34.04], [-9.06, 5.7, 32.56], [-11.09, 5.17, 31.26], [-9.5, 7.74, 31.29], [-11.56, 7.22, 30.05], [-9.0, 5.73, 28.48], [-6.58, 4.14, 48.98], [-4.1, 2.6, 47.46], [-2.94, 7.22, 46.26], [-4.53, 4.65, 46.26], [-6.58, 4.14, 45.02], [-4.09, 2.61, 43.59], [-6.57, 4.15, 41.52], [-4.09, 2.61, 40.07], [-2.94, 7.22, 38.81], [-4.54, 4.66, 38.82], [-6.57, 4.15, 37.56], [-4.09, 2.61, 36.11], [-6.57, 4.15, 34.04], [-4.09, 2.61, 32.61], [-2.97, 7.25, 31.42], [-4.55, 4.7, 31.4], [-6.56, 4.15, 30.14], [-4.09, 2.61, 28.79], [-2.5, 5.17, 48.98], [-0.02, 3.63, 47.46], [-2.05, 3.12, 46.26], [-0.46, 5.68, 46.26], [-2.5, 5.17, 45.02], [-0.02, 3.63, 43.59], [-2.5, 5.17, 41.52], [-0.02, 3.63, 40.07], [-2.05, 3.12, 38.81], [-0.46, 5.68, 38.82], [-2.5, 5.17, 37.56], [-0.02, 3.63, 36.11], [-2.5, 5.17, 34.04], [-0.02, 3.62, 32.61], [-2.04, 3.1, 31.43], [-0.45, 5.65, 31.41], [-2.5, 5.17, 30.2], [-0.14, 3.62, 28.59]], "largest_force_eV_per_A": 0.076}, "run_times": ["structure search with the learned potential PET-MAD and D3 (234 atoms): 792 s on 16 vCPUs (AMD EPYC).", "r²SCAN+rVV10 potentials and edges of a bulk crystal in our DFT code, 2 runs (6 to 12 atoms): 5 s each on 16 vCPUs (AMD EPYC).", "HSE06 band edges of a bulk crystal in our DFT code (12 atoms): 36 s on 16 vCPUs (AMD EPYC).", "HSE06 band edges of a bulk crystal in our DFT code (6 atoms): 14 s on 16 vCPUs (AMD EPYC).", "r²SCAN+rVV10 relaxation of a slab in our DFT code, 3 runs (90 to 234 atoms): 159 to 1,876 s each on 16 vCPUs (AMD EPYC).", "r²SCAN+rVV10 single point of a slab in our DFT code, 3 runs (90 to 234 atoms): 66 to 405 s each on 16 vCPUs (AMD EPYC)."]}